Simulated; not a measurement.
{"title": "Diffusion of S through CoSi, as an interstitial", "series": ["Light impurities in CoSi, between the sites", "S in silicides, between the sites"], "method": "Plane-wave PAW DFT in VASP 6.6.1, in a neutral periodic cell of the ideal crystal, of fixed size, with no spin–orbit coupling. The supercells have no spin, though PBEsol tested the guest's main structures for a moment. The learned potentials PET-OMat-S 1.0 and PET-MAD-S 1.6 proposed structures and shaped the optimiser's steps, and give none of the values. r²SCAN relaxed them with quicker settings: a coarse 2×2×2 k-mesh, a smearing of 0.2 eV, a cutoff of 400 eV, and softer PAW datasets, some with fewer semicore shells. Those also gave the guest's force constants, by central differences with the host held still. Its final energies are single points at 500 eV, with the recommended or harder datasets, on a 5×5×5 mesh in the coarse mesh's density (Harris's energy), extrapolated from a smearing of 0.1 eV to none. For those each structure was given any symmetry that it had within 0.1 Å, and stretched to those datasets' lattice, which was relaxed at 800 eV. r²SCAN+rVV10, PBEsol and RPBE gave single points at those structures on the coarse mesh, stretched to each one's own lattice (for r²SCAN+rVV10 only to first order, by the pressure), and take r²SCAN's correction for the mesh and its force constants. Each relaxed its own gases and elements.", "search": "Between them the potentials found 17 forms and tried 145 paths. r²SCAN's runs on those that could matter numbered 24 for single points, 2 for relaxations and 8 for searches for saddles. Each new saddle that converged was followed down to its ends. Twenty random cases were searched again, harder and from another seed but with the same potentials. They gave no path that was over 0.02 eV (1%) lower. The guest may push out a host atom that stays near, but the crystal has no other defect. In a real film, grain boundaries are often much faster than the lattice.", "definitions": "A migration barrier is the highest saddle of the lowest path found on which the guest can travel without end in those directions, over its lowest form. Directions are on the conventional cell's three axes. The diffusivity is a lone interstitial's, from harmonic transition-state theory for each hop found, summed over the crystal's network of them. It counts only the guest's own vibrations, and leaves out the host's, tunnelling, recrossing, expansion, melting and changes of phase. The theory fails where a barrier is under a few kT, and an error of 0.1 eV is 0.75 decades at 400 °C. The activation energy and D₀ are those of the tangent to ln D against 1/kT. The permeability is the interstitials' steady flux times a film's thickness, with 1 bar of each named gas on one side and no guest on the other. It assumes a dilute solution, surfaces in equilibrium with the gases, and that no compound of the guest forms, so under a reactive gas it's only a coefficient, to be scaled down to the guest's real activity. A relaxation volume is the defect's swelling of the crystal at a fixed shape: the rise in the cell's pressure times its volume, over the bulk modulus for an even scaling of the perfect crystal. A free crystal's can differ much where the crystal is anisotropic or its atoms shift under pressure, and a small one even in sign. The strain energy is roughly what the even swelling would release, and hasn't been taken off.", "known_errors": "We found no sound measurement for this sort of guest and host, so these values are unchecked. In tests, a still finer mesh moved barriers by up to 0.04 eV (3%) in eight cases, harder datasets at 600 eV by up to 0.01 eV (1%) in six, and a self-consistent density by as much in five. The fine mesh's own correction can be 0.2 eV (about 10%), so the path that the coarse one chose may not be quite the lowest. The cell's size wasn't tested. Relaxation volumes come from the coarse mesh, and were up to 12% off for five interstitials, and probably about 20% for copper's vacancy, though one doubtful test gave 50%. A hop that seemed to lie well under the highest had only one single point, which can miss its top.", "doubts": ["Some of these results are doubtful; see the notes after them."], "host": {"name": "CoSi", "structure": "FeSi type", "space_group": "P2_13 (198)", "r²SCAN lattice constants, Å": [4.384, 4.384, 4.384], "r²SCAN bulk modulus, under a uniform stretch with no relaxation, GPa": 252, "supercell": "128 sites, about 12 Å or more from their images", "formation energy, eV per atom": {"r²SCAN": -0.51, "r²SCAN+rVV10": -0.53, "PBEsol": -0.74, "RPBE": -0.56}, "r²SCAN mean Bader charges, e": {"Co": -0.54, "Si": 0.54}}, "traps": "In r²SCAN, the Co vacancy binds this guest by 3.18 eV. In r²SCAN, the Si vacancy binds this guest by 7.44 eV. With vacancies in equilibrium, r²SCAN has at most about 10^-35 of the guests as interstitials at 400 °C. So a measured diffusivity would be that much lower, unless the guest moves faster with vacancies, which wasn't calculated. Such traps lower the effective diffusivity, but not the steady permeation by interstitials.", "values": {"migration barrier in all three dimensions, eV": {"static": {"r²SCAN": 0.43, "r²SCAN+rVV10": 0.42, "PBEsol": 0.42, "RPBE": 0.37}, "with zero-point energies": {"r²SCAN": 0.4, "r²SCAN+rVV10": 0.4, "PBEsol": 0.41, "RPBE": 0.35}}, "agreement": "r²SCAN, r²SCAN+rVV10, PBEsol and RPBE put the lowest static barrier from 0.37 to 0.43 eV, a spread of 14% of r²SCAN's value.", "diffusivity": {"log₁₀ D, with D in m²/s": {"100 °C": {"r²SCAN": -13.0, "r²SCAN+rVV10": -13.1, "PBEsol": -13.1, "RPBE": -12.4}, "400 °C": {"r²SCAN": -10.7, "r²SCAN+rVV10": -10.7, "PBEsol": -10.6, "RPBE": -10.3}, "800 °C": {"r²SCAN": -9.6, "r²SCAN+rVV10": -9.6, "PBEsol": -9.5, "RPBE": -9.4}}, "activation energy at 400 °C, eV": {"r²SCAN": 0.38, "r²SCAN+rVV10": 0.39, "PBEsol": 0.41, "RPBE": 0.34}, "log₁₀ D₀ at 400 °C, with D₀ in m²/s": {"r²SCAN": -7.8, "r²SCAN+rVV10": -7.8, "PBEsol": -7.5, "RPBE": -7.8}}, "log₁₀ of the permeability, in atoms m⁻¹ s⁻¹": {"under S₂": {"100 °C": {"r²SCAN": -76.5, "r²SCAN+rVV10": -75.1, "PBEsol": -66.7, "RPBE": -68.8}, "400 °C": {"r²SCAN": -35.2, "r²SCAN+rVV10": -34.4, "PBEsol": -29.7, "RPBE": -30.9}, "800 °C": {"r²SCAN": -16.0, "r²SCAN+rVV10": -15.5, "PBEsol": -12.5, "RPBE": -13.3}}, "under H₂S and H₂": {"100 °C": {"r²SCAN": -84.5, "r²SCAN+rVV10": -83.0, "PBEsol": -76.7, "RPBE": -76.1}, "400 °C": {"r²SCAN": -38.6, "r²SCAN+rVV10": -37.7, "PBEsol": -34.2, "RPBE": -33.9}, "800 °C": {"r²SCAN": -17.2, "r²SCAN+rVV10": -16.7, "PBEsol": -14.4, "RPBE": -14.3}}}}, "the lowest form, in r²SCAN": {"form": "The guest lies 1.21 Å from the nearest site, which is one of Si. Site with no atom of its own within 0.7 Å: Si (1.2 Å from the guest). An atom of Si (2.0 Å from the guest) lies off the sites, or shares one.", "guest's nearest atoms' distances, Å": {"Co": [1.95, 2.01, 2.3], "Si": [2.02, 2.07]}, "guest's Bader charge, e": -1.32, "guest's Bader volume, Å³": 13.5, "quanta of the guest's vibrations, meV": [45, 59, 66], "relaxation volume, Å³": 22.5, "strain energy of the fixed cell, eV": 0.29, "atoms around the guest (x y z from it, Å)": "Co -0.78 0.25 1.77; Co 1.84 -0.81 0.07; Si -1.21 -0.90 -1.34; Si 0.85 1.88 -0.01; Co -1.50 1.52 -0.83; Si 1.61 0.19 2.23; Si 1.59 0.19 -2.26; Si -1.51 -2.00 1.44; Co -2.87 -0.66 0.11; Si 0.76 -2.85 -0.03; Co 0.69 -1.93 2.25; Co 0.70 -2.00 -2.21; Si -1.48 2.43 1.44; Co -0.61 0.24 -3.14; Co 0.71 2.40 2.22; Co 0.72 2.47 -2.18; Co 2.91 1.53 -0.88; Co -1.52 -2.95 -0.84"}, "the highest saddle for travel in all three dimensions, in r²SCAN": {"on a hop in which": "the guest moves 0.72 Å", "form": "The guest lies 1.39 Å from the nearest site, which is one of Co.", "guest's nearest atoms' distances, Å": {"Co": [1.93, 2.0, 2.14], "Si": [2.06, 2.27, 2.46]}, "guest's Bader charge, e": -1.27, "guest's Bader volume, Å³": 12.9, "quanta of the guest's vibrations across the path, meV": [54, 61], "relaxation volume, Å³": 22.1, "strain energy of the fixed cell, eV": 0.29, "atoms around the guest (x y z from it, Å)": "Co 0.64 -1.49 1.05; Co -1.92 0.01 -0.55; Si 0.98 -0.06 -1.81; Co -0.77 1.19 1.60; Si 1.59 1.44 0.73; Si -0.87 2.19 -0.71; Si -1.67 -1.07 1.62; Si -0.75 -2.48 -0.55; Co 2.84 -0.13 -0.54; Co 1.51 2.13 -1.51; Si 0.61 -0.22 3.00; Co -0.75 1.18 -2.77; Co 1.47 -2.34 -1.43; Si -1.60 -0.97 -2.78; Si -3.07 1.25 0.80; Si 2.82 -1.02 1.63; Co 0.52 3.39 0.70"}, "path": {"about": "These hops can be repeated without end, with any steps between forms that differ by under 0.35 Å, which are taken to have no barrier and aren't listed. Energies here are r²SCAN's with the quicker settings, which can be 0.1 eV or more off, over form A, which is the lowest. A form with no energy wasn't fully relaxed in DFT, and its shape may be a learned potential's.", "forms": {"A": {"energy, eV": 0.0, "form": "The guest lies 1.21 Å from the nearest site, which is one of Si. Site with no atom of its own within 0.7 Å: Si (1.2 Å from the guest). An atom of Si (2.0 Å from the guest) lies off the sites, or shares one.", "guest's nearest atoms' distances, Å": {"Co": [1.95, 2.01, 2.3], "Si": [2.02, 2.07]}}, "B": {"energy, eV": null, "form": "The guest lies 1.35 Å from the nearest site, which is one of Si. Site with no atom of its own within 0.7 Å: Si (1.3 Å from the guest). An atom of Si (2.0 Å from the guest) lies off the sites, or shares one.", "guest's nearest atoms' distances, Å": {"Co": [1.93, 1.93, 2.23], "Si": [2.02, 2.35]}}, "C": {"energy, eV": null, "form": "The guest lies 1.42 Å from the nearest site, which is one of Si.", "guest's nearest atoms' distances, Å": {"Co": [1.94, 1.96, 2.2], "Si": [2.04, 2.38, 2.42, 2.45]}}, "D": {"energy, eV": null, "form": "The guest lies 1.37 Å from the nearest site, which is one of Co.", "guest's nearest atoms' distances, Å": {"Co": [1.94, 2.05, 2.12], "Si": [2.09, 2.17, 2.47, 2.51]}}, "E": {"energy, eV": 0.13, "form": "The guest lies 0.85 Å from the nearest site, which is one of Co. Site with no atom of its own within 0.7 Å: Co (0.8 Å from the guest). An atom of Co (2.0 Å from the guest) lies off the sites, or shares one.", "guest's nearest atoms' distances, Å": {"Co": [1.99, 2.23, 2.23], "Si": [2.05, 2.14]}}}, "hops": [{"from": "A", "to": "B", "in which": "the guest moves 0.66 Å", "top, eV": 0.33}, {"from": "C", "to": "D", "in which": "the guest moves 0.72 Å", "top, eV": 0.39}, {"from": "D", "to": "C", "in which": "the guest moves 0.37 Å and an atom of Co moves 0.35 Å", "top, eV": 0.4}, {"from": "B", "to": "A", "in which": "the guest moves 0.66 Å", "top, eV": 0.33}, {"from": "A", "to": "E", "in which": "an atom of Co moves 1.1 Å", "top, eV": 0.4}, {"from": "E", "to": "E", "in which": "the guest moves 1.22 Å", "top, eV": 0.42}, {"from": "E", "to": "A", "in which": "an atom of Co moves 1.1 Å", "top, eV": 0.4}]}, "notes_on_the_results": {"doubts": ["The fixed cell holds 0.29 eV of strain with the lowest interstitial, and in a larger one its energy would probably be lower by half of that or more.", "The fixed cell holds 0.29 eV of strain with the highest saddle, and in a larger one its energy would probably be lower by half of that or more."]}, "run_times": ["a perfect crystal, relaxed in r²SCAN in VASP, 4 runs (2 to 8 atoms): 74 to 259 s each on 32 vCPUs (AMD EPYC, Intel Xeon).", "a perfect crystal, relaxed in PBEsol in VASP, 3 runs (2 to 8 atoms): 35 to 140 s each on 32 vCPUs (AMD EPYC, Intel Xeon).", "a perfect crystal, relaxed in RPBE in VASP, 3 runs (2 to 8 atoms): 33 to 172 s each on 32 vCPUs (AMD EPYC, Intel Xeon).", "a perfect crystal, relaxed in r²SCAN+rVV10 in VASP, 3 runs (2 to 8 atoms): 77 to 322 s each on 32 vCPUs (AMD EPYC, Intel Xeon).", "a reference gas, relaxed in r²SCAN in VASP, with its vibrations, 3 runs (2 to 3 atoms): 197 to 384 s each on 16 vCPUs (AMD EPYC).", "a reference gas, relaxed in PBEsol in VASP, with its vibrations, 3 runs (2 to 3 atoms): 159 to 232 s each on 16 vCPUs (AMD EPYC).", "a reference gas, relaxed in RPBE in VASP, with its vibrations, 3 runs (2 to 3 atoms): 90 to 222 s each on 16 vCPUs (AMD EPYC, Intel Xeon).", "a reference gas, relaxed in r²SCAN+rVV10 in VASP, with its vibrations, 3 runs (2 to 3 atoms): 550 to 1,131 s each on 16 vCPUs (AMD EPYC, Intel Xeon).", "single points in r²SCAN and r²SCAN+rVV10 in VASP, with Bader charges by critic2, and r²SCAN's levels on the fine mesh, 9 runs (128 to 129 atoms): 3,190 to 12,936 s each on 32 vCPUs (AMD EPYC, Intel Xeon).", "a PBEsol single point in VASP, on the coarse mesh, 9 runs (128 to 129 atoms): 707 to 1,344 s each on 16 vCPUs (AMD EPYC, Intel Xeon).", "a RPBE single point in VASP, on the coarse mesh, 9 runs (128 to 129 atoms): 905 to 1,904 s each on 16 vCPUs (AMD EPYC).", "a search for forms and paths with the learned potential PET-OMat-S 1.0, which only proposes structures (129 atoms): 2,440 s on 8 vCPUs (AMD EPYC).", "a search for forms and paths with the learned potential PET-MAD-S 1.6, which only proposes structures (129 atoms): 2,782 s on 8 vCPUs (AMD EPYC).", "the choice of the next runs, with any further paths from the learned potential PET-OMat-S 1.0, 7 runs: 2 to 3 s each on 4 vCPUs (AMD EPYC, Intel Xeon).", "a r²SCAN single point in VASP, to screen a proposed structure, 24 runs (129 atoms): 787 to 2,294 s each on 16 vCPUs (AMD EPYC, Intel Xeon).", "a r²SCAN relaxation in VASP, with the guest's force constants, 2 runs (129 atoms): 2,742 to 5,241 s each on 32 vCPUs (AMD EPYC, Intel Xeon).", "a r²SCAN search for a saddle in VASP, with the guest's force constants and a descent to its ends, 7 runs (129 atoms): 3,131 to 12,723 s each on 32 vCPUs (AMD EPYC, Intel Xeon).", "a r²SCAN search for a saddle in VASP, from an elastic band, with the guest's force constants and a descent to its ends (129 atoms): 9,335 s on 32 vCPUs (AMD EPYC).", "PBEsol single points in VASP, with and without spin, 2 runs (129 atoms): 1,951 to 2,335 s each on 16 vCPUs (AMD EPYC)."]}